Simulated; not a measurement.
{"material": "amorphous Mg₅₄Si₄₆ oxynitride with 39% N", "family": "silicate, aluminate and oxynitride glasses", "design": {"Al": 0, "Mg": 54, "Sr": 0, "La": 0, "Y": 0, "Sc": 0, "Ta": 0, "Ti": 0, "nitrogen": 39}, "nominal_atomic_percent": {"Mg": 24.3, "Si": 20.7, "O": 33.54, "N": 21.45}, "method": "One small cell of this glass, which a learned potential quenched from the melt. r²SCAN in the DFT code relaxed the atoms without spin, in a cell whose volume the potential had set, and HSE06 was run on the result. A gap lies between a cell's highest filled and lowest empty levels at Γ, so tail and defect states count. The formation energy is from the elements' crystals and O₂ and N₂ molecules, with no correction. The quench is many orders of magnitude faster than any real melt's, and the glass has no hydrogen or pores, so a deposited film may be denser or lighter. This composition may crystallise, unmix or lose nitrogen when it is really melted.", "check_against_measurements": "None of these values has been checked against measurements.", "atoms_in_the_cell": {"Mg": 20, "N": 18, "O": 27, "Si": 17}, "shows_crystalline_order": false, "formation_energy_ev_per_atom": -2.131, "r2scan_gap_ev": 2.654, "hse06_gap_ev": 3.503, "relaxation": {"converged": true, "steps": 6, "energy_change_ev": -0.112, "largest_force_left_ev_per_angstrom": 0.047}, "structure_from_the_learned_potential": {"cubic_cell_side_angstrom": 9.894, "positions_angstrom": {"Mg": [[6.85, 6.577, 6.713], [3.619, 7.106, 3.046], [8.666, 1.53, 4.116], [5.485, 9.803, 8.609], [2.577, 9.588, 1.643], [3.111, 1.389, 9.489], [3.287, 7.363, 6.162], [8.345, 1.76, 8.932], [3.779, 3.434, 3.248], [6.088, 1.876, 1.31], [8.357, 9.092, 0.962], [1.836, 5.414, 8.477], [2.277, 8.576, 8.763], [8.397, 6.359, 3.485], [8.904, 6.389, 8.979], [4.232, 4.162, 6.811], [4.852, 6.708, 8.877], [1.672, 9.366, 4.741], [9.019, 4.559, 6.234], [5.013, 0.049, 4.146]], "N": [[9.844, 3.526, 1.509], [7.559, 5.407, 1.876], [2.246, 1.002, 7.669], [8.406, 7.901, 6.397], [7.351, 0.483, 7.735], [5.365, 7.106, 0.939], [3.931, 9.379, 9.832], [5.044, 4.598, 8.757], [5.221, 3.754, 4.737], [4.774, 4.521, 1.794], [1.4, 5.936, 2.383], [7.504, 2.724, 2.873], [2.502, 4.201, 0.31], [0.277, 2.778, 6.179], [0.044, 5.983, 4.82], [6.781, 1.321, 5.042], [7.364, 3.21, 0.085], [3.664, 9.349, 5.536]], "O": [[7.553, 5.311, 8.089], [5.532, 6.35, 3.502], [2.856, 6.135, 4.621], [3.067, 6.92, 8.072], [1.837, 1.402, 1.096], [4.365, 8.941, 2.579], [4.893, 1.37, 7.094], [1.35, 8.294, 0.617], [9.176, 7.857, 2.294], [4.98, 1.753, 3.079], [0.451, 5.758, 0.042], [8.554, 8.307, 9.085], [7.367, 5.433, 5.123], [1.822, 8.402, 3.066], [1.267, 8.119, 6.18], [6.413, 9.744, 0.934], [0.721, 1.185, 4.089], [5.035, 6.025, 6.11], [2.905, 2.027, 5.299], [0.186, 5.97, 7.38], [6.186, 8.033, 7.912], [1.776, 3.82, 3.981], [9.097, 0.99, 0.767], [2.384, 3.761, 7.456], [6.911, 3.021, 7.328], [0.374, 2.426, 8.92], [4.577, 2.373, 0.187]], "Si": [[3.412, 0.847, 6.42], [6.666, 4.054, 8.676], [0.859, 7.564, 1.986], [5.763, 5.329, 4.794], [1.137, 4.763, 1.101], [5.892, 5.787, 1.875], [6.181, 2.545, 3.96], [6.538, 1.534, 6.689], [8.051, 3.793, 1.592], [5.064, 8.757, 1.079], [1.335, 2.49, 7.538], [4.18, 3.986, 0.287], [0.008, 7.105, 6.177], [0.421, 2.062, 0.731], [1.465, 5.506, 4.059], [7.757, 8.722, 7.717], [1.344, 2.473, 4.891]]}}, "structure_relaxed_by_dft": {"cubic_cell_side_angstrom": 9.894, "positions_angstrom": {"Mg": [[6.849, 6.575, 6.711], [3.642, 7.054, 2.97], [8.657, 1.566, 4.166], [5.496, 9.813, 8.624], [2.569, 9.563, 1.63], [3.113, 1.384, 9.493], [3.272, 7.365, 6.156], [8.354, 1.773, 8.92], [3.782, 3.443, 3.243], [6.097, 1.879, 1.309], [8.374, 9.092, 0.93], [1.828, 5.404, 8.47], [2.258, 8.541, 8.797], [8.411, 6.345, 3.495], [8.894, 6.369, 9.001], [4.253, 4.17, 6.85], [4.832, 6.718, 8.895], [1.657, 9.36, 4.741], [9.015, 4.596, 6.248], [4.98, 0.069, 4.135]], "N": [[9.859, 3.52, 1.517], [7.586, 5.399, 1.876], [2.235, 1.022, 7.668], [8.387, 7.901, 6.361], [7.342, 0.481, 7.745], [5.347, 7.085, 0.96], [3.93, 9.35, 9.836], [5.048, 4.615, 8.786], [5.221, 3.751, 4.742], [4.816, 4.481, 1.798], [1.405, 5.954, 2.363], [7.506, 2.715, 2.882], [2.509, 4.153, 0.33], [0.282, 2.818, 6.178], [0.063, 6.003, 4.816], [6.751, 1.315, 5.043], [7.363, 3.207, 0.097], [3.641, 9.363, 5.537]], "O": [[7.569, 5.289, 8.068], [5.563, 6.345, 3.504], [2.864, 6.157, 4.584], [3.056, 6.914, 8.072], [1.837, 1.38, 1.09], [4.371, 8.937, 2.585], [4.876, 1.373, 7.109], [1.312, 8.291, 0.624], [9.163, 7.881, 2.326], [4.978, 1.761, 3.069], [0.461, 5.722, 0.011], [8.546, 8.294, 9.066], [7.371, 5.419, 5.125], [1.815, 8.412, 3.069], [1.26, 8.132, 6.186], [6.416, 9.732, 0.932], [0.712, 1.212, 4.101], [5.045, 6.013, 6.111], [2.897, 2.041, 5.294], [0.175, 5.999, 7.377], [6.185, 8.029, 7.917], [1.771, 3.835, 3.966], [9.117, 0.985, 0.724], [2.399, 3.773, 7.454], [6.89, 3.017, 7.334], [0.373, 2.459, 8.911], [4.595, 2.353, 0.169]], "Si": [[3.396, 0.859, 6.419], [6.664, 4.061, 8.69], [0.842, 7.584, 2.005], [5.769, 5.322, 4.797], [1.15, 4.762, 1.094], [5.916, 5.763, 1.88], [6.171, 2.547, 3.951], [6.524, 1.532, 6.696], [8.075, 3.788, 1.601], [5.073, 8.741, 1.089], [1.337, 2.514, 7.538], [4.188, 3.959, 0.301], [0.006, 7.118, 6.172], [0.431, 2.066, 0.725], [1.47, 5.53, 4.04], [7.75, 8.711, 7.702], [1.35, 2.502, 4.892]]}}, "run_times": ["a learned potential's quench at 7 K/ps in LAMMPS, 4 melts to a run, 4 runs (400 to 402 atoms): 5,116 to 6,019 s each on 4 vCPUs (AMD EPYC).", "a learned potential's quench of 6 small cells in LAMMPS (82 atoms): 375 s on 4 vCPUs (AMD EPYC).", "r²SCAN relaxation, 6 runs (78 to 82 atoms): 18 to 30 s each on 16 vCPUs (AMD EPYC).", "r²SCAN single point, 6 runs (78 to 82 atoms): 5 to 9 s each on 16 vCPUs (AMD EPYC).", "HSE06 single point, 6 runs (78 to 82 atoms): 20 to 23 s each on 16 vCPUs (AMD EPYC)."]}